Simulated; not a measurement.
{"material": "amorphous Si₇₃Al₂₂Ti₅ oxynitride with 24% N", "family": "silicate, aluminate and oxynitride glasses", "design": {"Al": 22, "Mg": 0, "Sr": 0, "La": 0, "Y": 0, "Sc": 0, "Ta": 0, "Ti": 5, "nitrogen": 24}, "nominal_atomic_percent": {"Si": 27.16, "Al": 8.19, "Ti": 1.86, "O": 47.72, "N": 15.07}, "method": "One small cell of this glass, which a learned potential quenched from the melt. r²SCAN in the DFT code relaxed the atoms without spin, in a cell whose volume the potential had set, and HSE06 was run on the result. A gap lies between a cell's highest filled and lowest empty levels at Γ, so tail and defect states count. The formation energy is from the elements' crystals and O₂ and N₂ molecules, with no correction. The quench is many orders of magnitude faster than any real melt's, and the glass has no hydrogen or pores, so a deposited film may be denser or lighter. This composition may crystallise, unmix or lose nitrogen when it is really melted.", "check_against_measurements": "None of these values has been checked against measurements.", "atoms_in_the_cell": {"Al": 6, "N": 12, "O": 37, "Si": 21, "Ti": 2}, "shows_crystalline_order": false, "formation_energy_ev_per_atom": -2.42, "r2scan_gap_ev": 1.865, "hse06_gap_ev": 3.051, "relaxation": {"converged": true, "steps": 7, "energy_change_ev": -0.138, "largest_force_left_ev_per_angstrom": 0.04}, "structure_from_the_learned_potential": {"cubic_cell_side_angstrom": 10.041, "positions_angstrom": {"Al": [[8.271, 1.485, 10.029], [1.459, 9.969, 3.475], [2.57, 2.353, 8.324], [5.04, 1.25, 9.935], [9.535, 3.775, 8.101], [7.831, 3.443, 2.475]], "N": [[4.207, 9.929, 8.96], [2.161, 8.225, 3.27], [7.826, 5.632, 5.876], [6.618, 1.733, 9.037], [8.035, 1.732, 1.765], [3.935, 4.357, 4.862], [1.003, 6.476, 8.098], [0.481, 8.927, 7.145], [0.045, 7.028, 5.161], [1.188, 5.196, 0.132], [4.393, 6.315, 2.697], [8.161, 0.23, 6.688]], "O": [[8.918, 0.047, 9.193], [9.45, 2.928, 9.634], [9.1, 4.438, 1.75], [8.64, 3.044, 6.801], [1.42, 0.614, 5.073], [1.465, 1.198, 7.747], [3.494, 4.893, 8.291], [6.086, 5.925, 7.912], [4.106, 7.311, 8.789], [7.368, 8.085, 5.22], [3.101, 9.532, 6.559], [2.327, 7.081, 5.803], [7.86, 9.03, 1.875], [3.998, 1.953, 7.234], [1.917, 5.577, 3.537], [7.357, 0.383, 4.062], [3.42, 3.732, 2.271], [5.728, 0.158, 6.394], [4.007, 8.482, 1.138], [9.884, 0.091, 2.964], [1.169, 2.752, 1.394], [8.162, 3.455, 4.195], [6.355, 3.167, 6.145], [1.34, 3.71, 7.942], [4.628, 9.181, 3.411], [9.463, 7.274, 0.656], [2.794, 1.047, 2.491], [8.432, 6.783, 3.181], [6.812, 6.787, 1.185], [8.597, 5.192, 8.421], [6.348, 4.382, 2.319], [1.871, 8.123, 9.929], [5.157, 1.147, 1.603], [3.327, 2.292, 10.011], [8.188, 7.739, 7.826], [5.02, 5.258, 0.23], [4.693, 1.629, 4.224]], "Si": [[7.669, 6.186, 7.567], [8.192, 7.464, 1.709], [1.544, 0.103, 6.584], [3.451, 4.977, 3.381], [0.184, 3.901, 0.797], [7.781, 3.931, 5.629], [4.758, 5.852, 8.816], [5.695, 5.679, 1.662], [4.465, 0.692, 2.952], [1.902, 5.127, 8.577], [3.481, 8.513, 9.667], [2.73, 2.495, 1.543], [8.954, 9.245, 7.814], [8.322, 0.357, 2.68], [7.161, 9.664, 5.469], [8.429, 6.876, 4.8], [3.773, 7.958, 2.662], [1.584, 6.975, 4.305], [4.3, 0.237, 7.299], [0.932, 7.365, 6.643], [0.754, 6.902, 9.836]], "Ti": [[4.574, 2.894, 5.506], [7.12, 1.702, 7.304]]}}, "structure_relaxed_by_dft": {"cubic_cell_side_angstrom": 10.041, "positions_angstrom": {"Al": [[8.315, 1.465, 0.005], [1.43, 9.921, 3.459], [2.555, 2.365, 8.31], [5.059, 1.245, 9.908], [9.526, 3.808, 8.122], [7.853, 3.444, 2.48]], "N": [[4.202, 9.928, 8.948], [2.155, 8.174, 3.265], [7.845, 5.648, 5.903], [6.662, 1.72, 9.026], [8.06, 1.731, 1.774], [3.985, 4.323, 4.867], [0.992, 6.49, 8.114], [0.488, 8.935, 7.138], [0.047, 7.045, 5.16], [1.21, 5.223, 0.153], [4.399, 6.284, 2.704], [8.131, 0.217, 6.738]], "O": [[8.979, 0.035, 9.226], [9.463, 2.95, 9.647], [9.112, 4.452, 1.757], [8.645, 3.078, 6.81], [1.407, 0.587, 5.044], [1.444, 1.233, 7.706], [3.501, 4.895, 8.273], [6.086, 5.976, 7.93], [4.028, 7.309, 8.764], [7.376, 8.104, 5.219], [3.1, 9.547, 6.544], [2.328, 7.084, 5.819], [7.802, 9.028, 1.885], [3.989, 1.95, 7.244], [1.942, 5.525, 3.618], [7.373, 0.412, 4.091], [3.417, 3.708, 2.283], [5.713, 0.207, 6.364], [4.024, 8.433, 1.124], [9.858, 0.02, 2.964], [1.154, 2.75, 1.405], [8.203, 3.492, 4.194], [6.379, 3.174, 6.103], [1.341, 3.737, 7.956], [4.596, 9.168, 3.395], [9.451, 7.289, 0.669], [2.778, 1.016, 2.448], [8.412, 6.781, 3.189], [6.818, 6.768, 1.173], [8.568, 5.203, 8.455], [6.356, 4.359, 2.293], [1.842, 8.163, 9.941], [5.165, 1.11, 1.57], [3.318, 2.294, 10.003], [8.212, 7.742, 7.852], [5.003, 5.281, 0.228], [4.672, 1.632, 4.15]], "Si": [[7.67, 6.206, 7.582], [8.172, 7.466, 1.721], [1.548, 0.111, 6.562], [3.463, 4.952, 3.388], [0.201, 3.931, 0.812], [7.794, 3.956, 5.626], [4.744, 5.874, 8.811], [5.709, 5.667, 1.655], [4.442, 0.661, 2.906], [1.911, 5.148, 8.589], [3.457, 8.516, 9.668], [2.716, 2.479, 1.537], [8.973, 9.248, 7.839], [8.308, 0.342, 2.684], [7.158, 9.672, 5.479], [8.429, 6.886, 4.802], [3.76, 7.922, 2.653], [1.585, 6.951, 4.324], [4.295, 0.244, 7.28], [0.934, 7.365, 6.649], [0.741, 6.924, 9.855]], "Ti": [[4.599, 2.859, 5.474], [7.144, 1.734, 7.291]]}}, "run_times": ["a learned potential's quench at 7 K/ps in LAMMPS, 4 melts to a run, 4 runs (398 to 403 atoms): 4,906 to 4,981 s each on 4 vCPUs (AMD EPYC).", "a learned potential's quench of 6 small cells in LAMMPS (78 atoms): 267 s on 4 vCPUs (AMD EPYC).", "r²SCAN relaxation, 6 runs (78 atoms): 17 to 61 s each on 16 vCPUs (AMD EPYC, Intel Xeon).", "r²SCAN single point, 6 runs (78 atoms): 6 to 9 s each on 16 vCPUs (AMD EPYC, Intel Xeon).", "HSE06 single point, 6 runs (78 atoms): 12 to 44 s each on 16 vCPUs (AMD EPYC, Intel Xeon)."]}